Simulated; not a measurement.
{"material": "Fd-3m LiZn(111) on P2₁/c BaO₂H₂(001)", "family": "metals on semiconductors and insulators", "design": {"substrate": "BaO2H2", "film": "LiZn", "fit": 1}, "method": "One abrupt interface between two stoichiometric slabs in vacuum, at 0 K, with the film strained to the substrate. Indices are on the axes of each space group's standard setting. Each crystal was relaxed beforehand in r²SCAN+rVV10 in VASP. The learned potential PET-MAD ranked its faces and endings, and with D3 chose the arrangement, and but for magnetic metals and some other magnets set the film's thinning and inner displacements and each slab's far face, which DFT holds as they are. r²SCAN+rVV10 in our DFT code (PAW, 480 eV, dipole correction) relaxed up to 6 Å on each side of the interface, and the same atoms of each slab alone, for up to three pairs of endings. The values are those of the pair with the highest work of separation less the cost of its two cuts, which is the potential's less what the bare slabs gain in DFT. Band edges are those of the unstrained bulk crystals in HSE06, plus any spin–orbit shift from r²SCAN in VASP, lined up by the atoms' potentials in each slab's middle, and followed to the interface along any field there.", "check_against_measurements": {"summary": "The barriers were compared with published measurements on 249 pairs, whatever face was measured and with a pair's two barriers related by its measured gap, and were 0.45 eV off for electrons and 0.53 for holes (root mean square), with the largest misses on wide gaps. Their differences between two substrates under one metal beat predicting none, though for electrons only narrowly without the gaps of over 5 eV, but those between two metals on one substrate didn't: they were 0.44 eV off against 0.38, though 70% of those measured at 0.2 eV or more had the right sign. The works were compared with those of 62 pairs, mostly from liquid drops on ceramics or glass and then raised by 28% (the median by which the solid metals' calculated surface energies exceed their liquids' measured surface tensions), and were 0.76 J/m² too high on average, most of all on nitrides, SiC and diamond, and their differences were worse than predicting none (1.04 against 0.54 J/m²). The dipole is unchecked. Where two metals' barriers were calculated to differ by 0.65 eV or more, the measured difference was typically a third of that, so a ranking of metals is the calculation's, and may not hold in real contacts. The 25 electron barriers that were calculated at 0.6 eV or less, with 1.5 eV or more for holes, were 0.5 eV too low on average. About a fifth of the library was added after this comparison: most of its magnets, ordered alloys and semimetals, every crystal of over 24 atoms, and those with Pr, Nd or a noble gas. Eleven electron barriers with those metals, seven of them Cr's, were then 0.77 eV off, or 0.43 without Cr on BN, which was 2.2 eV too low. Three more were stopped unfinished.", "properties": {"electron barrier": {"bar": "missed, with an error in a change of substrate of 0.63 eV, against a bar of 0.40 and 1.31 for predicting no change", "least_change_taken_as_resolved": "0.65 eV"}, "hole barrier": {"bar": "missed, with an error in a change of substrate of 0.80 eV, against a bar of 0.40 and 1.71 for predicting no change", "least_change_taken_as_resolved": "0.8 eV"}}, "failed": {"a barrier's change between two metals on one substrate": "an error of 0.44 eV, against a bar of 0.40 and 0.38 for predicting no change", "work of separation": "an error in a change of 1.04 J/m², against a bar of 0.45 and 0.54 for predicting no change"}}, "known_limit": "Against measurements of liquid metals on crystals with a gap, this method's works of separation did worse than predicting no change. They are those of ideal, clean faces, and can be many times the measured ones, above all on diamond, SiC and nitrides.", "warnings": ["Only those faces of BaO₂H₂ that have small cells were tried, so it may have one of lower energy.", "Nothing tests how far the two crystals would react in time, or whether this interface could be grown. Other faces, endings or oxygen contents can give very different values."], "caution": "Some of these results are doubtful; see the notes after them.", "substrate": {"formula": "BaO2H2", "space_group": "P2_1/c", "lattice_lengths_A": [6.698, 7.79, 10.963], "face": "(001)", "cells_in_the_ending": 1, "outer_planes_before_relaxing": "BaO, BaO₂H₃ at 0.7 Å, O at 0.9 Å, H at 1.5 Å", "on_the_relaxed_bare_face": "each element's outermost atom lies at a depth of 0.0 Å for H, 0.2 Å for Ba and 0.4 Å for O", "hse06_gap_eV": 6.48, "r2scan_rvv10_gap_without_spin_orbit_coupling_eV": 5.38, "spin_orbit_coupling_included": true, "bare_ionisation_energy_eV": 5.74, "bare_electron_affinity_eV": -0.73}, "film": {"formula": "LiZn", "space_group": "Fd-3m", "lattice_lengths_A": [6.076, 6.076, 6.076], "face": "(111)", "cells_in_the_ending": 1, "outer_planes_before_relaxing": "Li, Zn at 0.9 Å, Zn at 1.8 Å, Li at 2.6 Å", "on_the_relaxed_bare_face": "each element's outermost atom lies at a depth of 0.0 Å for Li and 1.1 Å for Zn", "note": "The lattice lengths are the unstrained crystal's, and the bare levels the strained film's.", "bare_work_function_eV": 2.9}, "fit": "6 cells of LiZn(111) on 2 of BaO₂H₂(001), with [1-21] along [010], in 104.4 Å² and 256 atoms; the film is strained by +4.7% and +3.9% in the plane and −0.9% along its normal", "values": {"electron_barrier_eV": 1.72, "hole_barrier_eV": 4.76, "work_of_separation_J_per_m2": 0.95, "shortest_distance_across_A": 1.88, "interface_dipole_eV": 1.92}, "standard_errors": {}, "definitions": {"electron_barrier_eV": "The substrate's conduction edge less the Fermi level.", "hole_barrier_eV": "The Fermi level less the substrate's valence edge.", "work_of_separation_J_per_m2": "The energy to part the interface into two relaxed slabs, with the film still strained.", "shortest_distance_across_A": "The shortest distance between an atom of the substrate and one of the film.", "interface_dipole_eV": "How far joining raises the film's levels against the substrate's, from where a common vacuum level puts them."}, "search": ["the learned potential PET-MAD, with D3's dispersion, relaxed 32 placings, and has a work of separation of 1.14 J/m² for this one", "BaO₂H₂ ends, before relaxing and in one cell of its face, in BaO, BaO₂H₃ at 0.7 Å, O at 0.9 Å, H at 1.5 Å", "LiZn ends, before relaxing and in one cell of its face, in Li, Zn at 0.9 Å, Zn at 1.8 Å, Li at 2.6 Å"], "other_endings": [], "bonding": "shortest distance across 1.88 Å (Li–O, the film's atom first); contacts within 1.17 times their covalent radii and 0.7 Å of both atoms' shortest: Li–O 9.6 per nm² at 1.88–2.18 Å, Zn–Ba 5.7 per nm² at 3.32–3.79 Å, Li–Ba 1.0 per nm² at 3.98 Å", "structure": {"cell_A": [[0.0, 7.79, 0.0], [-13.397, 0.0, 0.0], [0.0, 0.0, 44.8]], "symbols": "Ba O H O H O Ba H O H H O H Ba O H O H O Ba Ba O H O H O Ba H O H H O H Ba O H O H O Ba Ba O H O H O Ba H O H H O H Ba O H O H O Ba Ba O H O H O Ba H O H H O H Ba O H O H O Ba Ba O H O H O Ba H O H H O H Ba O H O H O Ba Ba O H O H O Ba H O H H O H Ba O H O H O Ba Ba O H O H O Ba H O H H O H Ba O H O H O Ba Ba O H O H O Ba H O H H O H Ba O H O H O Ba Li Zn Zn Li Li Zn Zn Li Li Zn Zn Li Li Zn Zn Li Li Zn Zn Li Li Zn Zn Li Li Zn Zn Li Li Zn Zn Li Li Zn Zn Li Li Zn Zn Li Li Zn Zn Li Li Zn Zn Li Li Zn Zn Li Li Zn Zn Li Li Zn Zn Li Li Zn Zn Li Li Zn Zn Li Li Zn Zn Li Li Zn Zn Li Li Zn Zn Li Li Zn Zn Li Li Zn Zn Li Li Zn Zn Li Li Zn Zn Li", "substrate_atoms": 160, "positions_from_the_learned_potential_A": [[-6.4, 3.86, 6.5], [-1.62, 5.3, 6.96], [-4.29, 5.72, 6.76], [-3.87, 3.45, 6.77], [-3.07, 4.01, 6.67], [-4.88, 6.32, 7.23], [-3.27, 0.97, 7.13], [-2.2, 5.84, 7.51], [-0.71, 1.44, 7.06], [-6.56, 1.23, 7.49], [-3.68, 6.61, 8.41], [-2.86, 6.79, 8.93], [-1.41, 2.0, 8.83], [-0.14, 6.75, 9.0], [-5.2, 1.17, 8.98], [-0.58, 3.7, 9.14], [-6.34, 3.96, 9.17], [-5.61, 2.04, 9.08], [-2.06, 2.25, 9.51], [-3.74, 4.28, 9.67], [-3.46, 0.4, 11.05], [-5.2, 6.21, 11.21], [-1.61, 6.04, 11.56], [-0.85, 0.05, 11.56], [-6.64, 7.48, 11.58], [-1.99, 5.15, 11.68], [-0.37, 2.77, 11.7], [-5.79, 5.74, 11.82], [-4.4, 2.83, 11.9], [-3.58, 2.74, 12.46], [-0.7, 5.05, 12.88], [-6.58, 4.96, 13.44], [-5.18, 2.05, 13.52], [-3.91, 5.03, 13.64], [-2.29, 2.64, 13.66], [-4.34, 0.31, 13.76], [-3.43, 7.74, 13.78], [-2.67, 1.75, 13.79], [-5.79, 1.57, 14.13], [-0.82, 7.4, 14.35], [-0.51, 3.5, 15.62], [-2.24, 5.47, 15.84], [-5.36, 5.64, 16.18], [-4.6, 3.85, 16.18], [-3.69, 4.21, 16.21], [-5.74, 6.54, 16.31], [-4.12, 1.13, 16.32], [-2.85, 5.94, 16.44], [-1.45, 1.07, 16.53], [-0.64, 1.15, 17.08], [-4.45, 6.64, 17.51], [-3.63, 6.72, 18.06], [-2.24, 1.85, 18.15], [-0.97, 6.66, 18.27], [-6.04, 1.25, 18.28], [-1.39, 3.58, 18.38], [-0.48, 3.94, 18.4], [-6.42, 2.15, 18.41], [-2.8, 2.29, 18.81], [-4.57, 4.27, 18.91], [-4.24, 0.41, 20.24], [-6.05, 6.05, 20.52], [-2.39, 6.06, 20.8], [-1.56, 0.14, 21.01], [-0.66, 7.58, 20.91], [-2.72, 5.15, 20.77], [-1.17, 2.83, 20.91], [-6.61, 6.32, 21.26], [-5.17, 2.81, 21.0], [-5.49, 2.48, 21.87], [-1.58, 5.14, 22.17], [-0.88, 5.03, 22.83], [-6.05, 2.36, 24.04], [-4.63, 4.91, 22.69], [-3.06, 2.76, 23.42], [-4.54, 0.06, 23.65], [-4.0, 7.62, 22.88], [-3.46, 1.95, 23.07], [-6.64, 2.67, 23.33], [-1.51, 7.55, 23.75], [-13.1, 3.86, 6.5], [-8.31, 5.3, 6.96], [-10.98, 5.72, 6.76], [-10.57, 3.45, 6.77], [-9.77, 4.01, 6.67], [-11.58, 6.32, 7.23], [-9.96, 0.97, 7.13], [-8.9, 5.84, 7.51], [-7.4, 1.44, 7.06], [-13.26, 1.23, 7.49], [-10.38, 6.61, 8.41], [-9.55, 6.79, 8.93], [-8.11, 2.0, 8.83], [-6.84, 6.75, 9.0], [-11.9, 1.17, 8.98], [-7.28, 3.7, 9.14], [-13.04, 3.96, 9.17], [-12.31, 2.04, 9.08], [-8.76, 2.25, 9.51], [-10.44, 4.28, 9.67], [-10.16, 0.4, 11.05], [-11.89, 6.21, 11.21], [-8.31, 6.04, 11.56], [-7.55, 0.05, 11.56], [-13.34, 7.48, 11.58], [-8.69, 5.15, 11.68], [-7.06, 2.77, 11.7], [-12.49, 5.74, 11.82], [-11.09, 2.83, 11.9], [-10.28, 2.74, 12.46], [-7.39, 5.05, 12.88], [-13.28, 4.96, 13.44], [-11.88, 2.05, 13.52], [-10.61, 5.03, 13.64], [-8.99, 2.64, 13.66], [-11.03, 0.31, 13.76], [-10.12, 7.74, 13.78], [-9.37, 1.75, 13.79], [-12.49, 1.57, 14.13], [-7.52, 7.4, 14.35], [-7.21, 3.5, 15.62], [-8.94, 5.47, 15.84], [-12.06, 5.64, 16.18], [-11.3, 3.85, 16.18], [-10.39, 4.21, 16.21], [-12.44, 6.54, 16.31], [-10.82, 1.13, 16.32], [-9.54, 5.94, 16.44], [-8.15, 1.07, 16.53], [-7.33, 1.15, 17.08], [-11.15, 6.64, 17.51], [-10.33, 6.72, 18.06], [-8.94, 1.85, 18.15], [-7.66, 6.66, 18.27], [-12.74, 1.25, 18.28], [-8.09, 3.58, 18.38], [-7.18, 3.94, 18.4], [-13.12, 2.15, 18.41], [-9.52, 2.31, 18.78], [-11.26, 4.3, 18.92], [-10.93, 0.37, 20.23], [-12.66, 6.15, 20.52], [-9.0, 6.25, 21.01], [-8.31, 0.42, 21.07], [-7.38, 0.29, 20.84], [-9.51, 5.43, 20.97], [-7.91, 3.26, 20.93], [-0.03, 5.76, 20.97], [-11.74, 2.79, 21.24], [-10.98, 2.68, 21.84], [-7.95, 5.74, 22.87], [-7.21, 5.77, 23.5], [-12.72, 2.23, 22.85], [-11.52, 5.05, 22.83], [-9.53, 3.17, 23.28], [-11.59, 0.53, 23.52], [-10.98, 7.57, 23.41], [-9.97, 3.05, 24.14], [-0.01, 2.12, 23.53], [-8.44, 0.66, 23.69], [-12.97, 2.69, 38.3], [-1.8, 3.99, 37.14], [-12.97, 5.29, 36.69], [-12.96, 2.69, 35.68], [-1.8, 4.0, 34.66], [-12.97, 5.3, 33.98], [-12.96, 2.71, 33.07], [-1.8, 4.0, 32.2], [-12.96, 5.3, 31.33], [-12.96, 2.71, 30.46], [-1.8, 4.0, 29.56], [-13.02, 5.37, 28.83], [-12.95, 2.78, 27.86], [-1.8, 4.07, 26.93], [-13.04, 5.38, 26.31], [-1.38, 3.53, 23.93], [-4.04, 2.69, 38.3], [-6.27, 3.99, 37.14], [-4.04, 5.29, 36.69], [-4.03, 2.69, 35.68], [-6.27, 4.0, 34.66], [-4.03, 5.3, 33.98], [-4.03, 2.71, 33.07], [-6.26, 4.0, 32.2], [-4.03, 5.3, 31.33], [-4.03, 2.71, 30.46], [-6.21, 4.03, 29.57], [-3.98, 5.35, 28.83], [-4.04, 2.71, 27.84], [-6.22, 4.04, 26.92], [-4.03, 5.35, 26.32], [-6.53, 6.24, 25.17], [-1.8, 6.58, 38.3], [-4.04, 0.09, 37.14], [-1.8, 1.39, 36.69], [-1.8, 6.59, 35.68], [-4.03, 0.1, 34.66], [-1.8, 1.41, 33.98], [-1.8, 6.6, 33.07], [-4.03, 0.11, 32.2], [-1.8, 1.41, 31.33], [-1.8, 6.6, 30.46], [-4.08, 0.14, 29.54], [-1.8, 1.37, 29.0], [-1.81, 6.65, 27.64], [-3.99, 0.14, 26.84], [-1.76, 1.52, 26.63], [-3.69, 2.73, 25.2], [-8.5, 2.69, 38.3], [-10.74, 3.99, 37.14], [-8.5, 5.29, 36.69], [-8.5, 2.69, 35.68], [-10.73, 4.0, 34.66], [-8.5, 5.3, 33.98], [-8.5, 2.71, 33.07], [-10.73, 4.0, 32.2], [-8.5, 5.3, 31.33], [-8.5, 2.71, 30.46], [-10.75, 4.05, 29.51], [-8.43, 5.3, 28.89], [-8.51, 2.82, 27.54], [-10.83, 4.11, 26.73], [-8.69, 5.47, 26.46], [-11.02, 7.06, 25.27], [-6.27, 6.58, 38.3], [-8.5, 0.09, 37.14], [-6.27, 1.39, 36.69], [-6.27, 6.59, 35.68], [-8.5, 0.1, 34.66], [-6.27, 1.41, 33.98], [-6.26, 6.6, 33.07], [-8.5, 0.11, 32.2], [-6.26, 1.41, 31.33], [-6.26, 6.6, 30.46], [-8.5, 0.08, 29.62], [-6.36, 1.47, 28.87], [-6.24, 6.65, 27.79], [-8.5, 0.18, 27.05], [-6.19, 1.42, 26.42], [-7.81, 3.93, 24.16], [-10.73, 6.58, 38.3], [-12.97, 0.09, 37.14], [-10.73, 1.39, 36.69], [-10.73, 6.59, 35.68], [-12.96, 0.1, 34.66], [-10.73, 1.41, 33.98], [-10.73, 6.6, 33.07], [-12.96, 0.11, 32.2], [-10.73, 1.41, 31.33], [-10.73, 6.6, 30.46], [-12.94, 0.13, 29.59], [-10.68, 1.43, 28.94], [-10.75, 6.64, 27.86], [-12.96, 0.18, 26.99], [-10.68, 1.56, 26.52], [-12.86, 2.4, 25.26]], "relaxed_positions_A": [[-6.4, 3.86, 6.5], [-1.62, 5.3, 6.96], [-4.29, 5.72, 6.76], [-3.87, 3.45, 6.77], [-3.07, 4.01, 6.67], [-4.88, 6.32, 7.23], [-3.27, 0.97, 7.13], [-2.2, 5.84, 7.51], [-0.71, 1.44, 7.06], [-6.56, 1.23, 7.49], [-3.68, 6.61, 8.41], [-2.86, 6.79, 8.93], [-1.41, 2.0, 8.83], [-0.14, 6.75, 9.0], [-5.2, 1.17, 8.98], [-0.58, 3.7, 9.14], [-6.34, 3.96, 9.17], [-5.61, 2.04, 9.08], [-2.06, 2.25, 9.51], [-3.74, 4.28, 9.67], [-3.46, 0.4, 11.05], [-5.2, 6.21, 11.21], [-1.61, 6.04, 11.56], [-0.85, 0.05, 11.56], [-6.64, 7.48, 11.58], [-1.99, 5.15, 11.68], [-0.37, 2.77, 11.7], [-5.79, 5.74, 11.82], [-4.4, 2.83, 11.9], [-3.58, 2.74, 12.46], [-0.7, 5.05, 12.88], [-6.58, 4.96, 13.44], [-5.18, 2.05, 13.52], [-3.91, 5.03, 13.64], [-2.29, 2.64, 13.66], [-4.34, 0.31, 13.76], [-3.43, 7.74, 13.78], [-2.67, 1.75, 13.79], [-5.79, 1.57, 14.13], [-0.82, 7.4, 14.35], [-0.51, 3.5, 15.62], [-2.24, 5.47, 15.84], [-5.36, 5.64, 16.18], [-4.6, 3.85, 16.18], [-3.69, 4.21, 16.21], [-5.74, 6.54, 16.31], [-4.12, 1.13, 16.32], [-2.85, 5.94, 16.44], [-1.45, 1.07, 16.53], [-0.64, 1.15, 17.08], [-4.45, 6.64, 17.51], [-3.63, 6.72, 18.06], [-2.24, 1.85, 18.15], [-0.97, 6.66, 18.27], [-6.04, 1.25, 18.28], [-1.39, 3.58, 18.38], [-0.48, 3.94, 18.4], [-6.42, 2.15, 18.41], [-2.83, 2.32, 18.76], [-4.57, 4.28, 18.94], [-4.26, 0.41, 20.28], [-6.05, 6.11, 20.48], [-2.38, 6.1, 20.78], [-1.58, 0.14, 20.92], [-0.69, 7.55, 20.88], [-2.73, 5.19, 20.73], [-1.2, 2.84, 20.96], [-6.58, 6.17, 21.29], [-5.18, 2.83, 20.97], [-5.48, 2.53, 21.86], [-1.57, 5.19, 22.11], [-0.83, 5.05, 22.75], [-6.07, 2.38, 24.02], [-4.59, 4.91, 22.71], [-3.0, 2.76, 23.3], [-4.44, 0.02, 23.7], [-3.96, 7.6, 22.87], [-3.42, 1.93, 23.02], [-6.6, 2.67, 23.25], [-1.47, 7.56, 23.78], [-13.1, 3.86, 6.5], [-8.31, 5.3, 6.96], [-10.98, 5.72, 6.76], [-10.57, 3.45, 6.77], [-9.77, 4.01, 6.67], [-11.58, 6.32, 7.23], [-9.96, 0.97, 7.13], [-8.9, 5.84, 7.51], [-7.4, 1.44, 7.06], [-13.26, 1.23, 7.49], [-10.38, 6.61, 8.41], [-9.55, 6.79, 8.93], [-8.11, 2.0, 8.83], [-6.84, 6.75, 9.0], [-11.9, 1.17, 8.98], [-7.28, 3.7, 9.14], [-13.04, 3.96, 9.17], [-12.31, 2.04, 9.08], [-8.76, 2.25, 9.51], [-10.44, 4.28, 9.67], [-10.16, 0.4, 11.05], [-11.89, 6.21, 11.21], [-8.31, 6.04, 11.56], [-7.55, 0.05, 11.56], [-13.34, 7.48, 11.58], [-8.69, 5.15, 11.68], [-7.06, 2.77, 11.7], [-12.49, 5.74, 11.82], [-11.09, 2.83, 11.9], [-10.28, 2.74, 12.46], [-7.39, 5.05, 12.88], [-13.28, 4.96, 13.44], [-11.88, 2.05, 13.52], [-10.61, 5.03, 13.64], [-8.99, 2.64, 13.66], [-11.03, 0.31, 13.76], [-10.12, 7.74, 13.78], [-9.37, 1.75, 13.79], [-12.49, 1.57, 14.13], [-7.52, 7.4, 14.35], [-7.21, 3.5, 15.62], [-8.94, 5.47, 15.84], [-12.06, 5.64, 16.18], [-11.3, 3.85, 16.18], [-10.39, 4.21, 16.21], [-12.44, 6.54, 16.31], [-10.82, 1.13, 16.32], [-9.54, 5.94, 16.44], [-8.15, 1.07, 16.53], [-7.33, 1.15, 17.08], [-11.15, 6.64, 17.51], [-10.33, 6.72, 18.06], [-8.94, 1.85, 18.15], [-7.66, 6.66, 18.27], [-12.74, 1.25, 18.28], [-8.09, 3.58, 18.38], [-7.18, 3.94, 18.4], [-13.12, 2.15, 18.41], [-9.54, 2.34, 18.73], [-11.27, 4.29, 18.96], [-10.92, 0.34, 20.28], [-12.68, 6.14, 20.47], [-9.01, 6.19, 20.98], [-8.34, 0.38, 20.98], [-7.43, 0.06, 20.89], [-9.51, 5.38, 20.86], [-7.91, 3.18, 20.94], [0.02, 5.79, 21.04], [-11.73, 2.77, 21.21], [-10.98, 2.67, 21.83], [-8.01, 5.73, 22.86], [-7.17, 5.78, 23.34], [-12.7, 2.2, 22.82], [-11.49, 5.01, 22.84], [-9.51, 3.1, 23.15], [-11.49, 0.51, 23.52], [-10.94, 7.53, 23.3], [-9.91, 3.0, 24.05], [-0.03, 2.12, 23.46], [-8.38, 0.64, 23.71], [-12.93, 2.67, 38.32], [-1.77, 3.97, 37.16], [-12.93, 5.27, 36.72], [-12.93, 2.68, 35.7], [-1.76, 3.98, 34.68], [-12.93, 5.28, 34.01], [-12.92, 2.69, 33.09], [-1.76, 3.99, 32.23], [-12.92, 5.29, 31.36], [-12.92, 2.69, 30.49], [-1.76, 3.97, 29.58], [-13.01, 5.39, 28.84], [-12.92, 2.79, 27.87], [-1.78, 4.09, 26.87], [-13.01, 5.36, 26.25], [-1.35, 3.57, 23.96], [-4.0, 2.67, 38.32], [-6.23, 3.97, 37.16], [-4.0, 5.27, 36.72], [-4.0, 2.68, 35.7], [-6.23, 3.98, 34.68], [-4.0, 5.28, 34.01], [-3.99, 2.69, 33.09], [-6.23, 3.99, 32.23], [-3.99, 5.29, 31.36], [-3.99, 2.69, 30.49], [-6.17, 4.03, 29.59], [-3.94, 5.36, 28.83], [-4.0, 2.7, 27.85], [-6.19, 4.03, 26.83], [-3.99, 5.34, 26.23], [-6.47, 6.24, 25.13], [-1.76, 6.57, 38.32], [-4.0, 0.07, 37.16], [-1.76, 1.38, 36.72], [-1.76, 6.57, 35.7], [-4.0, 0.09, 34.68], [-1.76, 1.39, 34.01], [-1.76, 6.58, 33.09], [-3.99, 0.09, 32.23], [-1.76, 1.39, 31.36], [-1.76, 6.58, 30.49], [-4.07, 0.14, 29.57], [-1.74, 1.33, 29.0], [-1.78, 6.65, 27.64], [-3.97, 0.14, 26.78], [-1.73, 1.53, 26.58], [-3.69, 2.67, 25.13], [-8.46, 2.67, 38.32], [-10.7, 3.97, 37.16], [-8.46, 5.27, 36.72], [-8.46, 2.68, 35.7], [-10.69, 3.98, 34.68], [-8.46, 5.28, 34.01], [-8.46, 2.69, 33.09], [-10.69, 3.99, 32.23], [-8.46, 5.29, 31.36], [-8.46, 2.69, 30.49], [-10.73, 4.03, 29.55], [-8.41, 5.27, 28.89], [-8.47, 2.83, 27.49], [-10.8, 4.11, 26.63], [-8.67, 5.46, 26.38], [-10.98, 7.01, 25.26], [-6.23, 6.57, 38.32], [-8.46, 0.07, 37.16], [-6.23, 1.38, 36.72], [-6.23, 6.57, 35.7], [-8.46, 0.09, 34.68], [-6.23, 1.39, 34.01], [-6.23, 6.58, 33.09], [-8.46, 0.09, 32.23], [-6.23, 1.39, 31.36], [-6.23, 6.58, 30.49], [-8.45, 0.05, 29.66], [-6.36, 1.49, 28.86], [-6.2, 6.63, 27.8], [-8.46, 0.17, 27.06], [-6.16, 1.36, 26.34], [-7.76, 3.94, 24.15], [-10.7, 6.57, 38.32], [-12.93, 0.07, 37.16], [-10.7, 1.38, 36.72], [-10.69, 6.57, 35.7], [-12.93, 0.09, 34.68], [-10.69, 1.39, 34.01], [-10.69, 6.58, 33.09], [-12.92, 0.09, 32.23], [-10.69, 1.39, 31.36], [-10.69, 6.58, 30.49], [-12.88, 0.13, 29.63], [-10.62, 1.42, 28.92], [-10.71, 6.61, 27.88], [-12.92, 0.18, 27.01], [-10.63, 1.55, 26.43], [-12.83, 2.38, 25.22]], "largest_force_eV_per_A": 0.141}, "notes_on_the_results": {"warnings": ["The joined cell has rearranged, moving an atom of H in BaO₂H₂ by 1.6 Å and an atom of Li in LiZn by 3.3 Å, and another search could end elsewhere.", "Alone, the slab of BaO₂H₂ has rearranged, moving an atom of H by 2.0 Å. Its bare levels are that slab's, and the work is measured against it."]}, "run_times": ["structure search with the learned potential PET-MAD and D3 (256 atoms): 1,113 s on 16 vCPUs (AMD EPYC).", "r²SCAN+rVV10 potentials and edges of a bulk crystal in our DFT code (40 atoms): 20 s on 16 vCPUs (AMD EPYC).", "HSE06 band edges of a bulk crystal in our DFT code (40 atoms): 34 s on 60 vCPUs (Intel Xeon).", "r²SCAN+rVV10 relaxation of a slab in our DFT code (256 atoms): 2,587 s on 16 vCPUs (AMD EPYC).", "r²SCAN+rVV10 single point of a slab in our DFT code (256 atoms): 490 s on 60 vCPUs (Intel Xeon).", "r²SCAN+rVV10 relaxation of a slab in our DFT code, 2 runs (96 to 160 atoms): 68 to 119 s each on 16 vCPUs (AMD EPYC).", "r²SCAN+rVV10 single point of a slab in our DFT code, 2 runs (96 to 160 atoms): 91 to 180 s each on 16 vCPUs (AMD EPYC)."]}